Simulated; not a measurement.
{"material": "Fm-3m ZrN(100) on P6₃mc CdSe(11-20)", "family": "metals on semiconductors and insulators", "design": {"substrate": "CdSe", "film": "ZrN", "fit": 1}, "method": "One abrupt interface between two stoichiometric slabs in vacuum, at 0 K, with the film strained to the substrate. Indices are on the axes of each space group's standard setting. Each crystal was relaxed beforehand in r²SCAN+rVV10 in VASP. The learned potential PET-MAD ranked its faces and endings, and with D3 chose the arrangement, and but for magnetic metals and some other magnets set the film's thinning and inner displacements and each slab's far face, which DFT holds as they are. r²SCAN+rVV10 in our DFT code (PAW, 480 eV, dipole correction) relaxed up to 6 Å on each side of the interface, and the same atoms of each slab alone, for up to three pairs of endings. The values are those of the pair with the highest work of separation less the cost of its two cuts, which is the potential's less what the bare slabs gain in DFT. Band edges are those of the unstrained bulk crystals in HSE06, plus any spin–orbit shift from r²SCAN in VASP, lined up by the atoms' potentials in each slab's middle, and followed to the interface along any field there.", "check_against_measurements": {"summary": "The barriers were compared with published measurements on 249 pairs, whatever face was measured and with a pair's two barriers related by its measured gap, and were 0.45 eV off for electrons and 0.53 for holes (root mean square), with the largest misses on wide gaps. Their differences between two substrates under one metal beat predicting none, though for electrons only narrowly without the gaps of over 5 eV, but those between two metals on one substrate didn't: they were 0.44 eV off against 0.38, though 70% of those measured at 0.2 eV or more had the right sign. The works were compared with those of 62 pairs, mostly from liquid drops on ceramics or glass and then raised by 28% (the median by which the solid metals' calculated surface energies exceed their liquids' measured surface tensions), and were 0.76 J/m² too high on average, most of all on nitrides, SiC and diamond, and their differences were worse than predicting none (1.04 against 0.54 J/m²). The dipole is unchecked. Where two metals' barriers were calculated to differ by 0.65 eV or more, the measured difference was typically a third of that, so a ranking of metals is the calculation's, and may not hold in real contacts. The 25 electron barriers that were calculated at 0.6 eV or less, with 1.5 eV or more for holes, were 0.5 eV too low on average. About a fifth of the library was added after this comparison: most of its magnets, ordered alloys and semimetals, every crystal of over 24 atoms, and those with Pr, Nd or a noble gas. Eleven electron barriers with those metals, seven of them Cr's, were then 0.77 eV off, or 0.43 without Cr on BN, which was 2.2 eV too low. Three more were stopped unfinished.", "properties": {"electron barrier": {"bar": "missed, with an error in a change of substrate of 0.63 eV, against a bar of 0.40 and 1.31 for predicting no change", "least_change_taken_as_resolved": "0.65 eV"}, "hole barrier": {"bar": "missed, with an error in a change of substrate of 0.80 eV, against a bar of 0.40 and 1.71 for predicting no change", "least_change_taken_as_resolved": "0.8 eV"}}, "failed": {"a barrier's change between two metals on one substrate": "an error of 0.44 eV, against a bar of 0.40 and 0.38 for predicting no change", "work of separation": "an error in a change of 1.04 J/m², against a bar of 0.45 and 0.54 for predicting no change"}}, "known_limit": "Against measurements of liquid metals on crystals with a gap, this method's works of separation did worse than predicting no change. They are those of ideal, clean faces, and can be many times the measured ones, above all on diamond, SiC and nitrides.", "warnings": ["Nothing tests how far the two crystals would react in time, or whether this interface could be grown. Other faces, endings or oxygen contents can give very different values."], "caution": "Some of these results are doubtful; see the notes after them.", "substrate": {"formula": "CdSe", "space_group": "P6_3mc", "lattice_lengths_A": [4.328, 4.328, 7.049], "face": "(11-20)", "cells_in_the_ending": 1, "outer_planes_before_relaxing": "Cd₂Se₂, Cd₂Se₂ at 2.2 Å", "on_the_relaxed_bare_face": "each element's outermost atom lies at a depth of 0.0 Å for Se and 0.7 Å for Cd", "hse06_gap_eV": 1.46, "r2scan_rvv10_gap_without_spin_orbit_coupling_eV": 1.08, "spin_orbit_coupling_included": true, "bare_ionisation_energy_eV": 6.15, "bare_electron_affinity_eV": 4.69}, "film": {"formula": "ZrN", "space_group": "Fm-3m", "lattice_lengths_A": [4.58, 4.58, 4.58], "face": "(100)", "cells_in_the_ending": 1, "outer_planes_before_relaxing": "ZrN, ZrN at 2.3 Å", "on_the_relaxed_bare_face": "each element's outermost atom lies at a depth of 0.0 Å for N and 0.1 Å for Zr", "note": "The lattice lengths are the unstrained crystal's, and the bare levels the strained film's.", "bare_work_function_eV": 2.11}, "fit": "5 cells of ZrN(100) on 1 of CdSe(11-20), with [031] along [0001], in 52.8 Å² and 104 atoms; the film is strained by +3.5% and −2.7% in the plane and +0.1% along its normal", "values": {"electron_barrier_eV": -0.27, "hole_barrier_eV": 1.72, "work_of_separation_J_per_m2": 0.9, "shortest_distance_across_A": 2.8, "interface_dipole_eV": -2.31}, "standard_errors": {"electron_barrier_eV": 0.27, "hole_barrier_eV": 0.27, "interface_dipole_eV": 0.27}, "definitions": {"electron_barrier_eV": "The substrate's conduction edge less the Fermi level.", "hole_barrier_eV": "The Fermi level less the substrate's valence edge.", "work_of_separation_J_per_m2": "The energy to part the interface into two relaxed slabs, with the film still strained.", "shortest_distance_across_A": "The shortest distance between an atom of the substrate and one of the film.", "interface_dipole_eV": "How far joining raises the film's levels against the substrate's, from where a common vacuum level puts them.", "standard_errors": "Rough allowances for tied endings, a field in a slab, charge in r²SCAN's bands or a semimetal's gap on the k-mesh. They aren't statistical, and leave out the method's own error."}, "search": ["the learned potential PET-MAD, with D3's dispersion, relaxed 32 placings, and has a work of separation of 0.85 J/m² for this one", "CdSe ends, before relaxing and in one cell of its face, in Cd₂Se₂, Cd₂Se₂ at 2.2 Å", "ZrN ends, before relaxing and in one cell of its face, in ZrN, ZrN at 2.3 Å"], "other_endings": [], "bonding": "shortest distance across 2.80 Å (Zr–Se, the film's atom first); contacts within 1.17 times their covalent radii and 0.7 Å of both atoms' shortest: Zr–Se 3.8 per nm² at 2.80–2.83 Å, Zr–Cd 3.8 per nm² at 3.07–3.25 Å", "structure": {"cell_A": [[7.049, 0.0, 0.0], [0.0, 7.497, 0.0], [0.0, 0.0, 50.4]], "symbols": "Cd Cd Se Se Cd Cd Se Se Cd Cd Se Se Cd Cd Se Se Cd Cd Se Se Cd Cd Se Se Cd Cd Se Se Cd Cd Se Se Cd Cd Se Se Cd Cd Se Se Cd Cd Se Se Zr N Zr N Zr N Zr N Zr N Zr N Zr N Zr N Zr N Zr N Zr N Zr N Zr N Zr N Zr N Zr N Zr N Zr N Zr N Zr N Zr N Zr N Zr N Zr N Zr N Zr N Zr N Zr N Zr N Zr N", "substrate_atoms": 44, "positions_from_the_learned_potential_A": [[6.67, 4.56, 7.84], [3.14, 2.93, 7.84], [4.26, 5.13, 7.15], [0.74, 2.36, 7.15], [7.03, 1.24, 9.39], [3.5, 6.25, 9.39], [4.35, 1.27, 9.48], [0.82, 6.22, 9.48], [7.02, 4.98, 11.66], [3.49, 2.51, 11.66], [4.36, 5.01, 11.6], [0.84, 2.48, 11.6], [7.05, 1.25, 13.78], [3.52, 6.25, 13.78], [4.39, 1.25, 13.78], [0.87, 6.25, 13.78], [7.05, 5.0, 15.95], [3.52, 2.5, 15.95], [4.39, 5.0, 15.95], [0.87, 2.5, 15.95], [7.05, 1.25, 18.11], [3.52, 6.25, 18.11], [4.39, 1.25, 18.11], [0.87, 6.25, 18.11], [7.05, 5.0, 20.28], [3.52, 2.5, 20.28], [4.39, 5.0, 20.28], [0.87, 2.5, 20.28], [7.05, 1.25, 22.44], [3.52, 6.25, 22.44], [4.39, 1.25, 22.44], [0.87, 6.25, 22.44], [7.02, 5.02, 24.56], [3.46, 2.49, 24.55], [4.37, 4.96, 24.61], [0.82, 2.51, 24.64], [6.95, 1.28, 26.79], [3.48, 6.13, 26.8], [4.34, 1.12, 26.63], [0.83, 6.31, 26.75], [6.67, 4.7, 28.34], [3.62, 1.71, 29.09], [4.17, 4.67, 28.9], [0.86, 2.54, 28.97], [1.72, 5.5, 43.05], [3.83, 4.75, 43.25], [2.42, 0.25, 40.87], [1.72, 5.5, 40.9], [1.72, 5.5, 38.6], [6.65, 6.25, 38.6], [2.42, 0.25, 36.31], [1.72, 5.5, 36.31], [1.73, 5.49, 34.02], [2.43, 0.26, 33.94], [2.43, 0.25, 31.72], [1.72, 5.5, 31.68], [3.13, 2.5, 43.05], [5.24, 1.75, 43.25], [3.83, 4.75, 40.87], [3.13, 2.5, 40.9], [3.13, 2.5, 38.6], [1.01, 3.25, 38.6], [3.83, 4.75, 36.31], [3.13, 2.5, 36.31], [3.12, 2.5, 34.02], [3.83, 4.75, 33.96], [3.84, 4.78, 31.68], [3.1, 2.59, 31.83], [5.95, 4.0, 43.05], [1.01, 3.25, 43.25], [6.65, 6.25, 40.87], [5.95, 4.0, 40.9], [5.95, 4.0, 38.6], [3.83, 4.75, 38.6], [6.65, 6.25, 36.31], [5.95, 4.0, 36.31], [5.94, 3.98, 34.03], [6.65, 6.24, 33.98], [6.65, 6.25, 31.84], [5.95, 3.98, 31.77], [0.31, 1.0, 43.05], [2.42, 0.25, 43.25], [1.01, 3.25, 40.87], [0.31, 1.0, 40.9], [0.31, 1.0, 38.6], [5.24, 1.75, 38.6], [1.01, 3.25, 36.31], [0.31, 1.0, 36.31], [0.31, 1.0, 34.03], [1.01, 3.25, 33.96], [1.0, 3.23, 31.69], [0.3, 0.96, 31.77], [4.54, 7.0, 43.05], [6.65, 6.25, 43.25], [5.24, 1.75, 40.87], [4.54, 7.0, 40.9], [4.54, 7.0, 38.6], [2.42, 0.25, 38.6], [5.24, 1.75, 36.31], [4.54, 7.0, 36.31], [4.53, 7.0, 34.03], [5.23, 1.75, 33.94], [5.24, 1.73, 31.71], [4.56, 6.95, 31.77]], "relaxed_positions_A": [[6.67, 4.56, 7.84], [3.14, 2.93, 7.84], [4.26, 5.13, 7.15], [0.74, 2.36, 7.15], [7.03, 1.24, 9.39], [3.5, 6.25, 9.39], [4.35, 1.27, 9.48], [0.82, 6.22, 9.48], [7.02, 4.98, 11.66], [3.49, 2.51, 11.66], [4.36, 5.01, 11.6], [0.84, 2.48, 11.6], [7.05, 1.25, 13.78], [3.52, 6.25, 13.78], [4.39, 1.25, 13.78], [0.87, 6.25, 13.78], [7.05, 5.0, 15.95], [3.52, 2.5, 15.95], [4.39, 5.0, 15.95], [0.87, 2.5, 15.95], [7.05, 1.25, 18.11], [3.52, 6.25, 18.11], [4.39, 1.25, 18.11], [0.87, 6.25, 18.11], [7.05, 5.0, 20.28], [3.52, 2.5, 20.28], [4.39, 5.0, 20.28], [0.87, 2.5, 20.28], [7.05, 1.25, 22.44], [3.52, 6.25, 22.44], [4.39, 1.25, 22.44], [0.87, 6.25, 22.44], [7.01, 5.01, 24.58], [3.45, 2.51, 24.55], [4.36, 4.97, 24.61], [0.81, 2.51, 24.63], [6.97, 1.28, 26.82], [3.5, 6.13, 26.84], [4.37, 1.11, 26.56], [0.84, 6.3, 26.75], [6.71, 4.67, 28.37], [3.67, 1.65, 29.08], [4.21, 4.7, 28.93], [0.94, 2.52, 28.96], [1.71, 5.49, 43.07], [3.82, 4.74, 43.27], [2.41, 0.24, 40.89], [1.71, 5.49, 40.92], [1.71, 5.49, 38.61], [6.64, 6.24, 38.61], [2.41, 0.24, 36.32], [1.71, 5.49, 36.32], [1.72, 5.47, 34.04], [2.41, 0.25, 33.95], [2.44, 0.26, 31.74], [1.71, 5.5, 31.72], [3.12, 2.49, 43.07], [5.23, 1.74, 43.27], [3.82, 4.74, 40.89], [3.12, 2.49, 40.92], [3.12, 2.49, 38.61], [1.0, 3.24, 38.61], [3.82, 4.74, 36.32], [3.12, 2.49, 36.32], [3.12, 2.51, 34.04], [3.83, 4.75, 33.97], [3.82, 4.75, 31.7], [3.09, 2.57, 31.84], [5.94, 3.99, 43.07], [1.01, 3.24, 43.27], [6.64, 6.24, 40.89], [5.94, 3.99, 40.92], [5.94, 3.99, 38.61], [3.82, 4.74, 38.61], [6.64, 6.24, 36.32], [5.94, 3.99, 36.32], [5.93, 3.98, 34.05], [6.65, 6.24, 33.97], [6.64, 6.26, 31.83], [5.94, 3.98, 31.8], [0.3, 0.99, 43.07], [2.42, 0.24, 43.27], [1.0, 3.24, 40.89], [0.3, 0.99, 40.92], [0.3, 0.99, 38.61], [5.23, 1.74, 38.61], [1.0, 3.24, 36.32], [0.3, 0.99, 36.32], [0.31, 1.01, 34.05], [1.0, 3.24, 33.97], [0.99, 3.22, 31.7], [0.29, 0.95, 31.79], [4.53, 6.99, 43.07], [6.64, 6.24, 43.27], [5.23, 1.74, 40.89], [4.53, 6.99, 40.92], [4.53, 6.99, 38.61], [2.41, 0.24, 38.61], [5.23, 1.74, 36.32], [4.53, 6.99, 36.32], [4.52, 6.99, 34.05], [5.23, 1.73, 33.95], [5.22, 1.72, 31.73], [4.55, 6.95, 31.83]], "largest_force_eV_per_A": 0.027}, "notes_on_the_results": {"warnings": ["The Fermi level has reached r²SCAN's own conduction band, whose carriers hold it back, so the barriers are less sure. The edges are read just behind the relaxed atoms.", "A negative barrier's size isn't reliable, since the edges were corrected after the charge had settled, and the k-mesh misses the band's extremum. It means that there is little or no barrier, and that the other is about the gap."]}, "run_times": ["structure search with the learned potential PET-MAD and D3 (104 atoms): 117 s on 16 vCPUs (Intel Xeon).", "r²SCAN+rVV10 potentials and edges of a bulk crystal in our DFT code (4 atoms): 6 s on 16 vCPUs (AMD EPYC).", "HSE06 band edges of a bulk crystal in our DFT code (4 atoms): 26 s on 16 vCPUs (Intel Xeon).", "r²SCAN+rVV10 relaxation of a slab in our DFT code, 3 runs (44 to 104 atoms): 21 to 170 s each on 16 vCPUs (AMD EPYC).", "r²SCAN+rVV10 single point of a slab in our DFT code, 3 runs (44 to 104 atoms): 42 to 372 s each on 16 vCPUs (AMD EPYC)."]}